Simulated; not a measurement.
{"material": "Cmcm BaPd(010) on P2₁3 FeSi(100)", "family": "metals on semiconductors and insulators", "design": {"substrate": "FeSi", "film": "BaPd", "fit": 1}, "method": "One abrupt interface between two stoichiometric slabs in vacuum, at 0 K, with the film strained to the substrate. Indices are on the axes of each space group's standard setting. Each crystal was relaxed beforehand in r²SCAN+rVV10 in VASP. The learned potential PET-MAD ranked its faces and endings, and with D3 chose the arrangement, and but for magnetic metals and some other magnets set the film's thinning and inner displacements and each slab's far face, which DFT holds as they are. r²SCAN+rVV10 in our DFT code (PAW, 480 eV, dipole correction) relaxed up to 6 Å on each side of the interface, and the same atoms of each slab alone, for up to three pairs of endings. The values are those of the pair with the highest work of separation less the cost of its two cuts, which is the potential's less what the bare slabs gain in DFT. Band edges are those of the unstrained bulk crystals in HSE06, plus any spin–orbit shift from r²SCAN in VASP, lined up by the atoms' potentials in each slab's middle, and followed to the interface along any field there.", "check_against_measurements": {"summary": "The barriers were compared with published measurements on 249 pairs, whatever face was measured and with a pair's two barriers related by its measured gap, and were 0.45 eV off for electrons and 0.53 for holes (root mean square), with the largest misses on wide gaps. Their differences between two substrates under one metal beat predicting none, though for electrons only narrowly without the gaps of over 5 eV, but those between two metals on one substrate didn't: they were 0.44 eV off against 0.38, though 70% of those measured at 0.2 eV or more had the right sign. The works were compared with those of 62 pairs, mostly from liquid drops on ceramics or glass and then raised by 28% (the median by which the solid metals' calculated surface energies exceed their liquids' measured surface tensions), and were 0.76 J/m² too high on average, most of all on nitrides, SiC and diamond, and their differences were worse than predicting none (1.04 against 0.54 J/m²). The dipole is unchecked. Where two metals' barriers were calculated to differ by 0.65 eV or more, the measured difference was typically a third of that, so a ranking of metals is the calculation's, and may not hold in real contacts. The 25 electron barriers that were calculated at 0.6 eV or less, with 1.5 eV or more for holes, were 0.5 eV too low on average. About a fifth of the library was added after this comparison: most of its magnets, ordered alloys and semimetals, every crystal of over 24 atoms, and those with Pr, Nd or a noble gas. Eleven electron barriers with those metals, seven of them Cr's, were then 0.77 eV off, or 0.43 without Cr on BN, which was 2.2 eV too low. Three more were stopped unfinished.", "properties": {"electron barrier": {"bar": "missed, with an error in a change of substrate of 0.63 eV, against a bar of 0.40 and 1.31 for predicting no change", "least_change_taken_as_resolved": "0.65 eV"}, "hole barrier": {"bar": "missed, with an error in a change of substrate of 0.80 eV, against a bar of 0.40 and 1.71 for predicting no change", "least_change_taken_as_resolved": "0.8 eV"}}, "failed": {"a barrier's change between two metals on one substrate": "an error of 0.44 eV, against a bar of 0.40 and 0.38 for predicting no change", "work of separation": "an error in a change of 1.04 J/m², against a bar of 0.45 and 0.54 for predicting no change"}}, "known_limit": "Against measurements of liquid metals on crystals with a gap, this method's works of separation did worse than predicting no change. They are those of ideal, clean faces, and can be many times the measured ones, above all on diamond, SiC and nitrides.", "warnings": ["FeSi is taken to have no magnetic order, and so has no spin here, whether or not r²SCAN would give it a moment.", "Nothing tests how far the two crystals would react in time, or whether this interface could be grown. Other faces, endings or oxygen contents can give very different values."], "caution": "Some of these results are doubtful; see the notes after them.", "substrate": {"formula": "FeSi", "space_group": "P2_13", "lattice_lengths_A": [4.399, 4.399, 4.399], "face": "(100)", "cells_in_the_ending": 1, "outer_planes_before_relaxing": "FeSi, FeSi at 0.9 Å, FeSi at 2.2 Å", "on_the_relaxed_bare_face": "each element's outermost atom lies at a depth of 0.0 Å for Si and 0.0 Å for Fe", "hse06_gap_eV": 1.46, "r2scan_rvv10_gap_without_spin_orbit_coupling_eV": 0.33, "spin_orbit_coupling_included": false, "bare_ionisation_energy_eV": 5.31, "bare_electron_affinity_eV": 3.85}, "film": {"formula": "BaPd", "space_group": "Cmcm", "lattice_lengths_A": [4.395, 11.812, 4.611], "face": "(010)", "cells_in_the_ending": 1, "outer_planes_before_relaxing": "Ba, Pd at 0.8 Å, Pd at 2.5 Å", "on_the_relaxed_bare_face": "each element's outermost atom lies at a depth of 0.0 Å for Ba and 1.0 Å for Pd", "note": "The lattice lengths are the unstrained crystal's, and the bare levels the strained film's.", "bare_work_function_eV": 2.16}, "fit": "1 cell of BaPd(010) on 1 of FeSi(100), with [100] along [010], in 19.3 Å² and 52 atoms; the film is strained by +0.1% and −4.6% in the plane and +3.7% along its normal", "values": {"electron_barrier_eV": 0.79, "hole_barrier_eV": 0.66, "work_of_separation_J_per_m2": 1.86, "shortest_distance_across_A": 2.72, "interface_dipole_eV": -2.49}, "standard_errors": {}, "definitions": {"electron_barrier_eV": "The substrate's conduction edge less the Fermi level.", "hole_barrier_eV": "The Fermi level less the substrate's valence edge.", "work_of_separation_J_per_m2": "The energy to part the interface into two relaxed slabs, with the film still strained.", "shortest_distance_across_A": "The shortest distance between an atom of the substrate and one of the film.", "interface_dipole_eV": "How far joining raises the film's levels against the substrate's, from where a common vacuum level puts them."}, "search": ["the learned potential PET-MAD, with D3's dispersion, relaxed 32 placings, and has a work of separation of 2.13 J/m² for this one", "FeSi ends, before relaxing and in one cell of its face, in FeSi, FeSi at 0.9 Å, FeSi at 2.2 Å", "BaPd ends, before relaxing and in one cell of its face, in Ba, Pd at 0.8 Å, Pd at 2.5 Å"], "other_endings": [], "bonding": "shortest distance across 2.72 Å (Pd–Fe, the film's atom first); contacts within 1.17 times their covalent radii and 0.7 Å of both atoms' shortest: Pd–Fe 5.2 per nm² at 2.72 Å, Ba–Si 20.7 per nm² at 3.11–3.74 Å, Ba–Fe 10.3 per nm² at 3.21–3.36 Å", "structure": {"cell_A": [[4.399, 0.0, 0.0], [0.0, 4.399, 0.0], [0.0, 0.0, 48.0]], "symbols": "Fe Si Si Fe Fe Si Si Fe Fe Si Si Fe Fe Si Si Fe Fe Si Si Fe Fe Si Si Fe Fe Si Si Fe Fe Si Si Fe Fe Si Si Fe Fe Si Si Fe Fe Si Si Fe Ba Pd Pd Ba Ba Pd Pd Ba", "substrate_atoms": 44, "positions_from_the_learned_potential_A": [[1.69, 2.61, 6.93], [3.88, 1.78, 6.89], [1.8, 0.4, 7.56], [3.94, 3.94, 7.77], [0.48, 1.69, 9.0], [2.6, 2.6, 9.04], [0.4, 3.99, 9.86], [2.69, 0.49, 9.95], [1.71, 2.69, 11.15], [3.99, 1.8, 11.25], [1.8, 0.4, 12.04], [3.9, 3.9, 12.14], [0.5, 1.7, 13.35], [2.6, 2.6, 13.44], [0.4, 4.0, 14.24], [2.7, 0.5, 14.34], [1.7, 2.7, 15.55], [4.0, 1.8, 15.64], [1.8, 0.4, 16.44], [3.9, 3.9, 16.54], [0.5, 1.7, 17.75], [2.6, 2.6, 17.84], [0.4, 4.0, 18.64], [2.7, 0.5, 18.74], [1.7, 2.7, 19.94], [4.0, 1.8, 20.04], [1.8, 0.4, 20.84], [3.9, 3.9, 20.94], [0.5, 1.7, 22.14], [2.6, 2.6, 22.24], [0.4, 4.0, 23.04], [2.7, 0.5, 23.14], [1.7, 2.7, 24.34], [4.0, 1.8, 24.44], [1.79, 0.4, 25.24], [3.91, 3.91, 25.33], [0.49, 1.7, 26.53], [2.6, 2.6, 26.61], [0.37, 3.99, 27.47], [2.69, 0.51, 27.49], [1.72, 2.64, 28.68], [3.97, 1.83, 28.98], [1.67, 0.38, 29.52], [3.86, 4.04, 29.74], [4.05, 0.13, 41.11], [1.85, 2.32, 40.13], [1.86, 0.13, 38.51], [4.05, 2.33, 37.68], [1.86, 0.14, 35.0], [4.06, 2.34, 34.29], [4.05, 0.12, 32.45], [1.85, 2.39, 31.83]], "relaxed_positions_A": [[1.69, 2.61, 6.93], [3.88, 1.78, 6.89], [1.8, 0.4, 7.56], [3.94, 3.94, 7.77], [0.48, 1.69, 9.0], [2.6, 2.6, 9.04], [0.4, 3.99, 9.86], [2.69, 0.49, 9.95], [1.71, 2.69, 11.15], [3.99, 1.8, 11.25], [1.8, 0.4, 12.04], [3.9, 3.9, 12.14], [0.5, 1.7, 13.35], [2.6, 2.6, 13.44], [0.4, 4.0, 14.24], [2.7, 0.5, 14.34], [1.7, 2.7, 15.55], [4.0, 1.8, 15.64], [1.8, 0.4, 16.44], [3.9, 3.9, 16.54], [0.5, 1.7, 17.75], [2.6, 2.6, 17.84], [0.4, 4.0, 18.64], [2.7, 0.5, 18.74], [1.7, 2.7, 19.94], [4.0, 1.8, 20.04], [1.8, 0.4, 20.84], [3.9, 3.9, 20.94], [0.5, 1.7, 22.14], [2.6, 2.6, 22.24], [0.4, 4.0, 23.04], [2.7, 0.5, 23.14], [1.7, 2.7, 24.34], [4.0, 1.8, 24.44], [1.79, 0.4, 25.25], [3.91, 3.9, 25.33], [0.49, 1.7, 26.53], [2.6, 2.61, 26.63], [0.39, 3.99, 27.48], [2.7, 0.51, 27.49], [1.71, 2.62, 28.69], [3.97, 1.82, 28.97], [1.7, 0.36, 29.56], [3.89, 4.02, 29.77], [4.04, 0.17, 41.19], [1.84, 2.37, 40.22], [1.85, 0.17, 38.59], [4.04, 2.37, 37.76], [1.84, 0.17, 35.07], [4.04, 2.37, 34.31], [4.04, 0.17, 32.44], [1.84, 2.41, 31.89]], "largest_force_eV_per_A": 0.014}, "notes_on_the_results": {"warnings": ["Alone, the slab of FeSi has states deep in its gap, as a face that isn't fully reconstructed does. Its bare levels, the dipole and the work may therefore be far from a real surface's, and so may the line-up where the crystals hardly bond."]}, "run_times": ["structure search with the learned potential PET-MAD and D3 (52 atoms): 132 s on 16 vCPUs (AMD EPYC).", "r²SCAN+rVV10 potentials and edges of a bulk crystal in our DFT code (8 atoms): 6 s on 16 vCPUs (AMD EPYC).", "HSE06 band edges of a bulk crystal in our DFT code (8 atoms): 10 s on 16 vCPUs (AMD EPYC).", "r²SCAN+rVV10 relaxation of a slab in our DFT code, 2 runs (44 to 52 atoms): 63 to 142 s each on 16 vCPUs (AMD EPYC).", "r²SCAN+rVV10 single point of a slab in our DFT code, 2 runs (44 to 52 atoms): 78 to 125 s each on 16 vCPUs (AMD EPYC, Intel Xeon).", "r²SCAN+rVV10 relaxation of a slab in our DFT code (8 atoms): 17 s on 16 vCPUs (AMD EPYC).", "r²SCAN+rVV10 single point of a slab in our DFT code (8 atoms): 23 s on 16 vCPUs (AMD EPYC)."]}